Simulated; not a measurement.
{"series": "Single impacts of an atom at 25 eV on a rearranged form of amorphous Si₃N₄ with F and NH, along the normal, aimed at a point 0.1 Å from the highest Si atom", "what_changes": "the projectile", "about": "These values are gathered from the members' own records, and the series may have further members that aren't given here. A pair of members is compared in the methods that have both. The methods disagree on it if two put it in opposite orders, each by more than any stated margin, and it's otherwise too close to tell if one is within that margin. Signs are counted likewise. A percentage is null where the mean size is within the margin. Agreement between methods doesn't show that they're right.", "quantities": [{"quantity": "the share of its energy that the projectile takes away, in %", "methods_and_checks": ["Each value is from one trajectory of a neutral atom into a slab at rest, by Born–Oppenheimer dynamics in VASP in the functional that is named. It hasn't been checked against measurements. The periodic cells are small, which can change what leaves and the damage. Such cells were tested against much larger ones with Ar, on a learned potential. Where either cell lost an atom off its top, both lost as many in about 70%. The counts of broken bonds differed by 28% of their mean. Bonds are judged by distance."], "members": [{"member": "H", "note": "In r²SCAN: The H is reflected, and keeps 21.46 eV (85.9% of its energy). Nothing else leaves within 78 fs. No bond is left broken or new.", "r²SCAN": 85.9}, {"member": "He", "note": "In r²SCAN: The He is reflected, and keeps 11.02 eV (44.1% of its energy). Nothing else leaves within 253 fs. Once relaxed, atoms of the slab that have moved by over 1 Å: 1 F (it began 0.6 Å above the host's top). The furthest move is 3.19 Å. Bonds between its remaining atoms that are broken: 1 Si–F and 1 N–H. New ones: 1 Si–N and 1 F–H (1.00 to 1.97 Å). Still in the cell, but no longer within a bond's length of the slab: HF.", "r²SCAN": 44.1}, {"member": "C", "note": "In r²SCAN: The C stays, and once relaxed lies 0.5 Å above the host's top, bonded to 1 Si and 1 N (1.43 to 1.87 Å). Nothing leaves within 323 fs. Once relaxed, atoms of the slab that have moved by over 1 Å: 2 F and 1 H (the deepest began 1.0 Å beneath the host's top), of which 1 took a like atom's place. The furthest move is 3.02 Å. Bonds between its remaining atoms that are broken: 2 Si–F and 1 N–H. New ones: 1 Si–F, 1 Si–N and 1 F–H (1.06 to 2.06 Å). Still in the cell, but no longer within a bond's length of the slab: HF.", "r²SCAN": 0.0}, {"member": "N", "note": "In r²SCAN: The N stays, and once relaxed lies 0.7 Å beneath the host's top, bonded to 1 Si and 1 N (1.38 to 1.77 Å). Nothing leaves within 441 fs. Once relaxed, atoms of the slab that have moved by over 1 Å: 3 F and 2 H (the deepest began 1.0 Å beneath the host's top), of which 1 took a like atom's place. The furthest move is 3.19 Å. Bonds between its remaining atoms that are broken: 2 Si–F, 1 Si–N and 1 N–H. New ones: 2 Si–N, 1 Si–F and 1 F–H (0.94 to 1.98 Å). Still in the cell, but no longer within a bond's length of the slab: HF. Its own record lists a doubt.", "r²SCAN": 0.0}, {"member": "O", "note": "In r²SCAN: The O stays, and once relaxed lies 0.1 Å beneath the host's top, bonded to 2 Si (1.63 to 1.67 Å). Nothing leaves within 224 fs. Once relaxed, atoms of the slab that have moved by over 1 Å: 1 Si, 1 N, 3 F and 1 H (the deepest began 1.7 Å beneath the host's top), of which 1 took a like atom's place. The furthest move is 2.86 Å. Bonds between its remaining atoms that are broken: 2 Si–N, 2 Si–F and 1 N–H. New ones: 1 Si–N, 1 Si–F, 1 N–N and 1 F–H (1.11 to 2.05 Å). Still in the cell, but no longer within a bond's length of the slab: HF. Its own record lists a doubt.", "r²SCAN": 0.0}, {"member": "Ne", "note": "In r²SCAN: The Ne is reflected, and keeps 0.81 eV (3.2% of its energy). Nothing else leaves within 251 fs. Once relaxed, atoms of the slab that have moved by over 1 Å: 2 F (the deepest began 0.7 Å beneath the host's top), of which 1 took a like atom's place. The furthest move is 2.96 Å. Bonds between its remaining atoms that are broken: 2 Si–F. New ones: 1 Si–F and 1 F–H (1.20 to 1.59 Å).", "r²SCAN": 3.2}, {"member": "Cl", "note": "In r²SCAN: The Cl stays, and once relaxed lies 1.1 Å above the host's top, bonded to 1 Si (2.03 Å). Nothing leaves within 350 fs. Once relaxed, atoms of the slab that have moved by over 1 Å: 2 F (the deepest began 0.7 Å beneath the host's top), of which 1 took a like atom's place. The furthest move is 3.25 Å. Bonds between its remaining atoms that are broken: 2 Si–F and 1 N–H. New ones: 1 Si–F and 1 F–H (0.98 to 1.60 Å). Still in the cell, but no longer within a bond's length of the slab: HF.", "r²SCAN": 0.0}, {"member": "Ar", "note": "In r²SCAN: The Ar is reflected, and keeps 2.84 eV (11.4% of its energy). Nothing else leaves within 308 fs. Once relaxed, atoms of the slab that have moved by over 1 Å: 2 F (the deepest began 0.3 Å beneath the host's top), of which 1 took a like atom's place. The furthest move is 3.01 Å. Bonds between its remaining atoms that are broken: 1 Si–F. New ones: 1 Si–F (1.63 Å).", "r²SCAN": 11.4}, {"member": "Br", "note": "In r²SCAN: The Br stays, and once relaxed lies 0.9 Å above the host's top, bonded to 1 N (1.87 Å). Nothing leaves within 238 fs. Once relaxed, atoms of the slab that have moved by over 1 Å: 2 Si, 1 F and 2 H (the deepest began 2.1 Å beneath the host's top). The furthest move is 3.37 Å. Bonds between its remaining atoms that are broken: 3 Si–N and 1 Si–F. New ones: 2 Si–N and 1 Si–F (1.59 to 1.79 Å).", "r²SCAN": 0.0}]}, {"quantity": "the projectile's greatest depth beneath the host's highest atom, in Å", "methods_and_checks": ["Each value is from one trajectory of a neutral atom into a slab at rest, by Born–Oppenheimer dynamics in VASP in the functional that is named. It hasn't been checked against measurements."], "members": [{"member": "H", "r²SCAN": 0.66}, {"member": "He", "r²SCAN": 0.14}, {"member": "C", "r²SCAN": 0.27}, {"member": "N", "note": "Its own record lists a doubt.", "r²SCAN": 1.08}, {"member": "O", "note": "Its own record lists a doubt.", "r²SCAN": 0.63}, {"member": "Ne", "r²SCAN": -0.65}, {"member": "Cl", "r²SCAN": -0.24}, {"member": "Ar", "r²SCAN": -0.46}, {"member": "Br", "r²SCAN": 0.13}]}, {"quantity": "the greatest kinetic energy of any of the slab's atoms, in eV", "methods_and_checks": ["Each value is from one trajectory of a neutral atom into a slab at rest, by Born–Oppenheimer dynamics in VASP in the functional that is named. It hasn't been checked against measurements."], "members": [{"member": "H", "r²SCAN": 1.7}, {"member": "He", "r²SCAN": 5.81}, {"member": "C", "r²SCAN": 9.12}, {"member": "N", "note": "Its own record lists a doubt.", "r²SCAN": 8.61}, {"member": "O", "note": "Its own record lists a doubt.", "r²SCAN": 9.91}, {"member": "Ne", "r²SCAN": 13.29}, {"member": "Cl", "r²SCAN": 12.5}, {"member": "Ar", "r²SCAN": 12.33}, {"member": "Br", "r²SCAN": 8.93}]}, {"quantity": "the potential energy at the step with the greatest force on the projectile, in eV", "methods_and_checks": ["Single points in VASP on structures from one r²SCAN trajectory for each member, counted from the slab at rest and the projectile far away. All the methods share those structures, and what an impact leaves is partly chance, so their agreement doesn't make a jump between members a trend. No such energy has been checked against a measurement."], "members": [{"member": "H", "r²SCAN": 19.51, "r²SCAN+rVV10": 19.49, "PBEsol": 19.23, "RPBE": 19.61}, {"member": "He", "r²SCAN": 11.72, "r²SCAN+rVV10": 11.69, "PBEsol": 11.18, "RPBE": 11.72}, {"member": "C", "r²SCAN": 8.57, "r²SCAN+rVV10": 8.48, "PBEsol": 7.91, "RPBE": 8.88}, {"member": "N", "note": "Its own record lists a doubt.", "r²SCAN": 8.62, "r²SCAN+rVV10": 8.55, "PBEsol": 7.73, "RPBE": 8.62}, {"member": "O", "note": "Its own record lists a doubt.", "r²SCAN": 8.04, "r²SCAN+rVV10": 7.97, "PBEsol": 7.08, "RPBE": 8.17}, {"member": "Ne", "r²SCAN": 9.66, "r²SCAN+rVV10": 9.6, "PBEsol": 9.29, "RPBE": 9.96}, {"member": "Cl", "r²SCAN": 7.71, "r²SCAN+rVV10": 7.59, "PBEsol": 7.11, "RPBE": 8.0}, {"member": "Ar", "r²SCAN": 7.79, "r²SCAN+rVV10": 7.7, "PBEsol": 7.42, "RPBE": 8.12}, {"member": "Br", "r²SCAN": 4.95, "r²SCAN+rVV10": 4.82, "PBEsol": 4.58, "RPBE": 5.38}], "agreement": {"margin": 0.2, "all methods": {"on_each_member's_sign": {"agree": 9, "disagree": 0}, "on_each_pair's_order": {"agree": 32, "disagree": 1, "too_close_to_tell": 3}}, "r²SCAN+rVV10 against r²SCAN": {"on_each_member's_sign": {"agree": 9, "disagree": 0}, "on_each_pair's_order": {"agree": 34, "disagree": 0, "too_close_to_tell": 2}, "mean_difference": -0.0756, "mean_absolute_difference_as_percent_of_the_mean_size": 0.8, "mean_absolute_difference_in_changes_between_members_as_percent_of_their_mean_size": 1.1}, "PBEsol against r²SCAN": {"on_each_member's_sign": {"agree": 9, "disagree": 0}, "on_each_pair's_order": {"agree": 32, "disagree": 1, "too_close_to_tell": 3}, "mean_difference": -0.56, "mean_absolute_difference_as_percent_of_the_mean_size": 5.8, "mean_absolute_difference_in_changes_between_members_as_percent_of_their_mean_size": 6.8}, "RPBE against r²SCAN": {"on_each_member's_sign": {"agree": 9, "disagree": 0}, "on_each_pair's_order": {"agree": 32, "disagree": 0, "too_close_to_tell": 4}, "mean_difference": 0.21, "mean_absolute_difference_as_percent_of_the_mean_size": 2.2, "mean_absolute_difference_in_changes_between_members_as_percent_of_their_mean_size": 4.4}}}, {"quantity": "the lasting energy of the relaxed slab and of all that left it, in eV", "methods_and_checks": ["Single points in VASP on structures from one r²SCAN trajectory for each member, counted from the slab at rest and the projectile far away. All the methods share those structures, and what an impact leaves is partly chance, so their agreement doesn't make a jump between members a trend. No such energy has been checked against a measurement. The periodic cells are small, which can change what leaves and the damage. Such cells were tested against much larger ones with Ar, on a learned potential. Where either cell lost an atom off its top, both lost as many in about 70%. The counts of broken bonds differed by 28% of their mean. Bonds are judged by distance."], "members": [{"member": "H", "note": "No bond is left broken or new."}, {"member": "He", "r²SCAN": 2.71, "r²SCAN+rVV10": 2.68, "PBEsol": 2.41, "RPBE": 2.5}, {"member": "C", "r²SCAN": 0.91, "r²SCAN+rVV10": 0.78, "PBEsol": -0.1, "RPBE": 0.79}, {"member": "N", "note": "Its own record lists a doubt.", "r²SCAN": 2.35, "r²SCAN+rVV10": 2.25, "PBEsol": 1.22, "RPBE": 1.73}, {"member": "O", "note": "Its own record lists a doubt.", "r²SCAN": -0.13, "r²SCAN+rVV10": -0.27, "PBEsol": -1.24, "RPBE": -0.15}, {"member": "Ne", "r²SCAN": 4.18, "r²SCAN+rVV10": 4.13, "PBEsol": 3.75, "RPBE": 4.0}, {"member": "Cl", "r²SCAN": 0.55, "r²SCAN+rVV10": 0.41, "PBEsol": 0.18, "RPBE": 0.54}, {"member": "Ar", "r²SCAN": 3.65, "r²SCAN+rVV10": 3.6, "PBEsol": 3.37, "RPBE": 3.48}, {"member": "Br", "r²SCAN": 4.21, "r²SCAN+rVV10": 4.04, "PBEsol": 3.81, "RPBE": 4.51}], "agreement": {"margin": 0.3, "all methods": {"on_each_member's_sign": {"agree": 5, "disagree": 0, "too_close_to_tell": 3}, "on_each_pair's_order": {"agree": 26, "disagree": 0, "too_close_to_tell": 2}}, "r²SCAN+rVV10 against r²SCAN": {"on_each_member's_sign": {"agree": 7, "disagree": 0, "too_close_to_tell": 1}, "on_each_pair's_order": {"agree": 27, "disagree": 0, "too_close_to_tell": 1}, "mean_difference": -0.101, "mean_absolute_difference_as_percent_of_the_mean_size": 4.3, "mean_absolute_difference_in_changes_between_members_as_percent_of_their_mean_size": 3.0}, "PBEsol against r²SCAN": {"on_each_member's_sign": {"agree": 5, "disagree": 0, "too_close_to_tell": 3}, "on_each_pair's_order": {"agree": 26, "disagree": 0, "too_close_to_tell": 2}, "mean_difference": -0.629, "mean_absolute_difference_as_percent_of_the_mean_size": 26.9, "mean_absolute_difference_in_changes_between_members_as_percent_of_their_mean_size": 20.9}, "RPBE against r²SCAN": {"on_each_member's_sign": {"agree": 7, "disagree": 0, "too_close_to_tell": 1}, "on_each_pair's_order": {"agree": 26, "disagree": 0, "too_close_to_tell": 2}, "mean_difference": -0.129, "mean_absolute_difference_as_percent_of_the_mean_size": 8.7, "mean_absolute_difference_in_changes_between_members_as_percent_of_their_mean_size": 14.0}}}]}